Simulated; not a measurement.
{"property": "nucleation of a metal on a surface: a small cluster, flat against heaped", "metal": "Ru", "atoms": 3, "substrate": "bare AlN(10-10)", "series": ["Ru clusters on bare AlN(10-10), by the number of atoms", "Clusters of 3 atoms on bare AlN(10-10), by the metal", "Clusters of 3 Ru atoms, by the substrate"], "slab": "The slab was cut from the bulk crystal, with 4 bilayers and a bare, relaxed back. The lowest 2 are held. Its cell has 96 atoms.", "method": "Plane-wave PAW DFT, with a dipole correction, a 2×2 k-mesh and 0.03 eV of Gaussian smearing, from which the energies are extrapolated to none. r²SCAN+rVV10 (cutoff 510 eV) chose the structures. PBEsol (510 eV) and rev-vdW-DF2 (510 eV) relaxed those again wherever they give a value, with no wider search. All are on r²SCAN+rVV10's lattice. In the DFT code each final energy had a search for lower electronic states with collinear spins, which doesn't try every magnetic order. There is no spin–orbit, zero-point or thermal term, and no vibrations were calculated. The free atom is in each method's lowest state, which needn't be the real atom's.", "search": "The learned potentials PET-MAD-S v1.6.0 and PET-OMat-S v1.0.0 (with D3) and a third one relaxed 370 random, grown and altered starts, and any that split or came within 4.3 Å of its periodic image was dropped. r²SCAN+rVV10 at 450 eV on a 1×1 k-mesh shifted off Γ began to relax 16 of their low structures, and went on with 7, of which 2 had the full settings. A potential also chose some of the relaxations' steps, but every structure here ends on DFT's own forces (at most 0.06 eV/Å, or 0.08 in the other relaxed methods).", "definitions": "A cluster is heaped if an atom sits on top of others, or stands over 1.2 Å above one and clearly further from the slab, so an upright one counts. Any other is called flat, and can be tilted, puckered or even three-dimensional. Either may be a saddle. One under which a bond of the slab has parted counts apart, as reacted. Reactions, alloying and defects weren't searched for. But for their difference, the energies are of the lower of flat and heaped, and a positive binding is a gain.", "known_errors": "This method missed our own marks against measurements. In r²SCAN+rVV10, dimers' binding on metals had a median error of 47% (0.09 eV; always guessing the measured median gives 34%), too strong in 6 of 14, with the right sign in 10 of 11 changes over 0.1 eV. Lone atoms' binding, nearly all on metals, had a median error of 26% (0.53 eV; always guessing the measured median gives 15%), too strong in 21 of 26, with the right sign in 48 of 62 changes over 0.1 eV. Whether the flat cluster of six is the lower gave the observed wetting in 50 of 59 pairs, and wrongly said 'wets' in 9 and 'does not wet' in 0, while guessing that metals alone are wetted gets 50. No nitride, silica or passivated face was among these. A search of twice the effort from another seed, on 25 random pairs of this sort, ended over 0.1 eV lower for 8 of 129 structures and as much higher for 1 (by at most 1.2 eV, or 11% of that one's binding against free atoms). It found 6 forms that the first hadn't, and missed 3. With a denser mesh (and a metal one layer thicker) or a wider sheet, the binding per atom of 12 clusters of four against free atoms moved by at most 0.09 eV (2%). Heaped less flat moved by at most 0.11 eV (10% of its mean size), but for one case whose new search missed the lowest heap, by 2.0 eV.", "note": "Its flat form's atoms differ in height by 1.0 Å, so that form isn't a level layer.", "energies_eV": {"heaped less flat, for the whole cluster (positive if flat is lower)": {"r²SCAN+rVV10": 0.62, "PBEsol": 0.68, "rev-vdW-DF2": 0.61}, "binding per atom, against lone adatoms": {"r²SCAN+rVV10": 1.11, "PBEsol": 0.89, "rev-vdW-DF2": 0.91}, "binding of the last atom, against a lone adatom": {"r²SCAN+rVV10": 1.36, "PBEsol": 0.88, "rev-vdW-DF2": 0.87}, "energy per atom over the bulk metal": {"r²SCAN+rVV10": 2.52, "PBEsol": 2.88, "rev-vdW-DF2": 2.68}, "binding per atom, against free atoms": {"r²SCAN+rVV10": 4.15, "PBEsol": 4.88, "rev-vdW-DF2": 4.48}}, "agreement_on_the_sign": {"heaped less flat, for the whole cluster (positive if flat is lower)": "all 3 methods agree", "binding per atom, against lone adatoms": "all 3 methods agree"}, "structures_in_r²SCAN+rVV10": {"surface_cell_ang": [[10.56, 0.0], [-4.69, 8.77]], "flat": {"shape": "planar", "raised_atoms": 0, "distances_between_neighbours_ang": [2.3, 2.43, 2.43], "each_atom's_nearest_in_the_slab_ang": ["N 2.12", "Al 3.06, Al 3.07", "N 2.12"], "heights_over_the_clean_slab's_highest_atom_but_H_ang": [1.72, 2.71, 1.72], "largest_move_of_a_slab_atom_but_H_ang": 0.26, "bader_charge_e": -0.34, "atoms'_Hirshfeld_moments_muB": [1.6, 2.7, 1.6], "moment_of_the_cell_muB": 6.0, "highest_filled_and_lowest_empty_level_on_the_mesh_from_the_vacuum_eV": [-4.51, -3.51], "binding_within_the_cluster_lifted_off_and_frozen_eV": 6.54, "binding_of_that_frozen_cluster_to_the_slab_eV": 5.9, "distance_to_its_periodic_image_ang": 8.2, "atoms_from_its_middle_ang": ["Ru -0.72 -1.10 -0.33", "Ru -0.59 1.11 0.66", "Ru 1.31 -0.01 -0.33"], "nearest_slab_atoms_ang": ["N -0.47 -2.40 -1.99", "N 2.26 -0.94 -1.99", "Al -1.92 0.43 -2.01", "Al 0.71 1.83 -2.02", "Al 0.57 -1.07 -2.88", "N -0.30 0.57 -3.00", "Al -2.17 -2.59 -2.83", "Al 3.36 0.36 -2.83"]}, "heaped": {"shape": "planar", "raised_atoms": 1, "distances_between_neighbours_ang": [2.29, 2.4, 2.41], "each_atom's_nearest_in_the_slab_ang": ["N 2.11", "N 2.11", "Al 4.05"], "heights_over_the_clean_slab's_highest_atom_but_H_ang": [1.99, 1.99, 3.74], "largest_move_of_a_slab_atom_but_H_ang": 0.22, "bader_charge_e": -0.3, "atoms'_Hirshfeld_moments_muB": [1.5, 1.5, 2.8], "moment_of_the_cell_muB": 6.0, "highest_filled_and_lowest_empty_level_on_the_mesh_from_the_vacuum_eV": [-4.73, -3.38], "binding_within_the_cluster_lifted_off_and_frozen_eV": 6.55, "binding_of_that_frozen_cluster_to_the_slab_eV": 5.26, "distance_to_its_periodic_image_ang": 8.6, "atoms_from_its_middle_ang": ["Ru 0.83 0.89 -0.58", "Ru -1.20 -0.19 -0.58", "Ru 0.37 -0.70 1.16"], "nearest_slab_atoms_ang": ["N 0.94 1.54 -2.59", "N -1.80 0.07 -2.58", "Al 1.79 -0.14 -2.59", "Al -0.88 -1.57 -2.59", "Al -0.71 1.32 -3.40"]}}, "lone_adatom": {"binding_against_the_free_atom_eV": {"r²SCAN+rVV10": 3.03, "PBEsol": 4.0, "rev-vdW-DF2": 3.57}, "in_r²SCAN+rVV10": {"each_atom's_nearest_in_the_slab_ang": ["N 2.19, N 2.20"], "heights_over_the_clean_slab's_highest_atom_but_H_ang": [1.55], "largest_move_of_a_slab_atom_but_H_ang": 0.22, "bader_charge_e": -0.2, "atoms'_Hirshfeld_moments_muB": [2.1], "moment_of_the_cell_muB": 2.0, "highest_filled_and_lowest_empty_level_on_the_mesh_from_the_vacuum_eV": [-4.26, -3.18]}}, "free_atom's_unpaired_electrons": {"r²SCAN+rVV10": 4.0, "PBEsol": 4.0, "rev-vdW-DF2": 4.0, "HSE06+D3(BJ)": 4.0}, "bulk_metal_cohesive_energy_eV": {"r²SCAN+rVV10": 6.67, "PBEsol": 7.77, "rev-vdW-DF2": 7.16}, "clean_slab_in_r²SCAN+rVV10": {"band_edges_from_the_vacuum_on_a_2x2_mesh_through_Gamma_eV": [-5.83, -2.68]}, "other_runs": "Those of the lone adatom, the clean slab and the other references are in this pair's record of two atoms, and each smaller cluster's in its own.", "run_times": ["relaxations with a learned potential, and not DFT, 4 runs (99 atoms): 1 to 24 s each on one shared H100.", "search for a cluster's structures on the learned potential PET-MAD-S v1.6.0 (99 atoms): 387 s on 8 vCPUs (AMD EPYC).", "search for a cluster's structures on the learned potential PET-OMat-S v1.0.0 (99 atoms): 290 s on 8 vCPUs (AMD EPYC).", "r²SCAN+rVV10 points of a first look at a cluster, in the DFT code, 8 runs (99 atoms): 149 to 403 s each on 8 vCPUs (AMD EPYC).", "r²SCAN+rVV10 points of a first look at a cluster (first steps chosen on PET-MAD-S v1.6.0, corrected to them), in the DFT code, 6 runs (99 atoms): 179 to 403 s each on 8 vCPUs (AMD EPYC).", "r²SCAN+rVV10 points of a first look at a cluster (first steps chosen on PET-OMat-S v1.0.0, corrected to them), in the DFT code, 2 runs (99 atoms): 235 to 357 s each on 8 vCPUs (AMD EPYC).", "r²SCAN+rVV10 points that relax a cluster, in the DFT code, 3 runs (99 atoms): 36 to 276 s each on 8 vCPUs (AMD EPYC).", "r²SCAN+rVV10 points that relax a cluster (first steps chosen on PET-MAD-S v1.6.0, corrected to them), in the DFT code, 4 runs (99 atoms): 155 to 189 s each on 8 vCPUs (AMD EPYC).", "r²SCAN+rVV10 points that relax a cluster, with the search for lower states, in the DFT code, 2 runs (99 atoms): 392 to 412 s each on 16 vCPUs (AMD EPYC).", "PBEsol points that relax a cluster, with the search for lower states, in the DFT code, 2 runs (99 atoms): 180 to 258 s each on 16 vCPUs (AMD EPYC).", "rev-vdW-DF2 points that relax a cluster, with the search for lower states, in the DFT code, 2 runs (99 atoms): 252 to 301 s each on 16 vCPUs (AMD EPYC).", "r²SCAN+rVV10 single points of a cluster lifted off its slab, with the search for lower states, in the DFT code, 2 runs (3 atoms): 254 to 296 s each on 8 vCPUs (AMD EPYC)."]}